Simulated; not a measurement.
{"series": "Wet etching by HF₂⁻, with 6 further water molecules: SiF₃ bound to SiH₃ through a bridge", "what_changes": "the bridge", "about": "These values are gathered from the members' own records, and the series may have further members that aren't given here. A pair of members is compared in the methods that have both. The methods disagree on it if two put it in opposite orders, each by more than any stated margin, and it's otherwise too close to tell if one is within that margin. Signs are counted likewise. A percentage is null where the mean size is within the margin. Agreement between methods doesn't show that they're right.", "quantities": [{"quantity": "the free-energy barrier at 25 °C, in kJ/mol, as the largest rise from the separate reactants, their complex or an intermediate", "methods_and_checks": ["Each cluster is a free molecule, whose name gives the bond that breaks after a dash, or as atoms 1 and 2 of its SMILES, and one step's rate isn't a film's etch rate. The functionals' values are def2-TZVPD single points by PySCF 2.15.1, in SMD water unless another continuum is named, on B3LYP-D4's structures, which a learned potential proposed, and with B3LYP-D4's vibrations. Any CCSD(T) is Psi4 1.11's DLPNO, with MP2's correction to the basis limit and ωB97M-V's solvation. The separate reactants are the cluster alone, and the etchant with its waters, each at 1 mol/L but for water, which is pure. Every method's barrier is along the path whose top is the lowest found by ωB97M-V, though it may start from a minimum beside that path, and every method's highest free energy is on that same path, which needn't be the lowest by the other methods. These calculations missed their check against measurements. ωB97M-V's barriers are 13 kJ/mol (17%) off on average for molecules in water, and order 49 of 53 clearly different pairs rightly, but its differences are about as far off as the measured ones are large. Against films' etch rates it's 27 kJ/mol (30%) off for Si, Ge and their compounds, and 44 (54%) too low for metals' oxides. It orders only 24 of 35 clear pairs of films rightly, and wrongly makes nitride faster than silica in dilute HF, and Ge slower than Si in H₂O₂."], "members": [{"member": "SiF₃–OSiH₃", "note": "Associative.", "PBE0-D3(BJ)": 36.3, "r²SCAN-D4": 31.5, "LC-ωPBE-D3(BJ)": 31.8, "ωB97M-V in C-PCM": 35.3}, {"member": "SiF₃–NHSiH₃", "note": "Associative. Its record lists a doubt.", "PBE0-D3(BJ)": 32.7, "r²SCAN-D4": 35.8, "LC-ωPBE-D3(BJ)": 32.9, "ωB97M-V in C-PCM": 42.7}, {"member": "SiF₃–N(SiH₃)₂", "note": "Associative. Its record lists a doubt.", "PBE0-D3(BJ)": 40.5, "r²SCAN-D4": 39.2, "LC-ωPBE-D3(BJ)": 39.0, "ωB97M-V in C-PCM": 39.1}]}, {"quantity": "the path's highest free energy above the separate reactants at 25 °C, in kJ/mol", "methods_and_checks": ["Each cluster is a free molecule, whose name gives the bond that breaks after a dash, or as atoms 1 and 2 of its SMILES, and one step's rate isn't a film's etch rate. The functionals' values are def2-TZVPD single points by PySCF 2.15.1, in SMD water unless another continuum is named, on B3LYP-D4's structures, which a learned potential proposed, and with B3LYP-D4's vibrations. Any CCSD(T) is Psi4 1.11's DLPNO, with MP2's correction to the basis limit and ωB97M-V's solvation. The separate reactants are the cluster alone, and the etchant with its waters, each at 1 mol/L but for water, which is pure. Every method's barrier is along the path whose top is the lowest found by ωB97M-V, though it may start from a minimum beside that path, and every method's highest free energy is on that same path, which needn't be the lowest by the other methods. These calculations missed their check against measurements. ωB97M-V's barriers are 13 kJ/mol (17%) off on average for molecules in water, and order 49 of 53 clearly different pairs rightly, but its differences are about as far off as the measured ones are large. Against films' etch rates it's 27 kJ/mol (30%) off for Si, Ge and their compounds, and 44 (54%) too low for metals' oxides. It orders only 24 of 35 clear pairs of films rightly, and wrongly makes nitride faster than silica in dilute HF, and Ge slower than Si in H₂O₂."], "members": [{"member": "SiF₃–OSiH₃", "PBE0-D3(BJ)": 36.3, "r²SCAN-D4": 31.5, "LC-ωPBE-D3(BJ)": 31.8, "ωB97M-V in C-PCM": 35.3}, {"member": "SiF₃–NHSiH₃", "PBE0-D3(BJ)": 32.7, "r²SCAN-D4": 35.8, "LC-ωPBE-D3(BJ)": 30.2, "ωB97M-V in C-PCM": 42.7}, {"member": "SiF₃–N(SiH₃)₂", "PBE0-D3(BJ)": 40.5, "r²SCAN-D4": 39.2, "LC-ωPBE-D3(BJ)": 39.0, "ωB97M-V in C-PCM": 39.1}]}]}